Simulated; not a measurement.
{"formula": "La6CuTe5", "space_group": "C2/m", "property": "Bader charges", "method": {"name": "r²SCAN+rVV10, with Bader's analysis of the density", "program": "our DFT code", "known_error": "In our tests on over 100 crystals, our DFT code's and VASP's mean charges of an element differed by 0.01 e in the median, and by about 0.3 e at most, in perchlorates, where our DFT code's match a calculation with all the electrons."}, "notes": ["A Bader charge is not an oxidation state: in a salt it's usually smaller, and in an alloy it also counts how the atoms share the space.", "Our own script averages the atoms' charges, and gives any maximum of the density on a bond between two like atoms of a non-metal or metalloid to those atoms.", "Electrons between the atoms, as in an electride, count as an atom's unless the density has a maximum there.", "The values leave out spin–orbit coupling."], "structure": {"cell": {"a": 7.877, "b": 13.59, "c": 7.839, "beta": 109.74}, "sites": [["La", "4i", 0.2344, 0, 0.7535], ["La", "8j", 0.2652, 0.3426, 0.7646], ["Cu", "2a", 0, 0, 0], ["Te", "2d", 0, 0.5, 0.5], ["Te", "4g", 0, 0.3357, 0], ["Te", "4h", 0, 0.177, 0.5]], "relaxed_in": "r²SCAN+rVV10", "starting_structure": "a guess, made by putting other elements into a known structure and scaling its cell"}, "values": {"mean_charges_e": {"La": 1.48, "Cu": -1.81, "Te": -1.41}, "mean_basin_volumes_Å3": {"La": 25.0, "Cu": 34.4, "Te": 42.1}}, "ground_state": {"method": "r²SCAN+rVV10", "program": "our DFT code", "energy_above_hull_meV_per_atom": 20, "magnetic_order": "none"}, "run_times": {"this_property": ["Our DFT code, r²SCAN+rVV10 single point with Bader charges (12 atoms, 294 k-points): 36 s on 16 vCPUs (AMD EPYC)."]}}